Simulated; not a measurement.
{"series": "Ordered monolayers: R = octadecyl; bare monoclinic WO₃(001); 1.84 molecules per nm²", "what_changes": "the head", "about": "These values are gathered from the members' own records, and the series may have further members that aren't given here. A pair of members is compared in the methods that have both. The methods disagree on it if two put it in opposite orders, each by more than any stated margin, and it's otherwise too close to tell if one is within that margin. Signs are counted likewise. A percentage is null where the mean size is within the margin. Agreement between methods doesn't show that they're right.", "quantities": [{"quantity": "the energy of the equation, per molecule, in eV", "methods_and_checks": ["Plane-wave PAW DFT in VASP 6.6.1, at 0 K with no vibrations. rev-vdW-DF2 relaxed the structures, and r²SCAN+rVV10, optB88-vdW and BEEF-vdW are single points on those. These calculations missed our marks against measured monolayers, as their changes of work function are off by 69 to 87%, mostly too negative, and their energies are unchecked. A second, harder search of 55 random layers found a packing over 0.1 eV lower for 3 of them, by up to 0.3 eV (16%). It moved their changes of work function, which depend strongly on the packing, by about 0.14 eV (12%) on average, and by up to 1.6 eV."], "members": [{"member": "R–COOH → RCOO* + H*", "note": "Protons moved as it relaxed. In each cell the molecules have given none to the face, where by the equation they give 1. The values are of the relaxed structure.", "rev-vdW-DF2": -2.63, "r²SCAN+rVV10": -2.74, "optB88-vdW": -3.34, "BEEF-vdW": -2.01}, {"member": "R–NH₂ → RNH₂*", "rev-vdW-DF2": -2.84, "r²SCAN+rVV10": -2.96, "optB88-vdW": -3.5, "BEEF-vdW": -2.17}, {"member": "R–OH → RO* + H*", "note": "Protons moved as it relaxed. In each cell the molecules have given none to the face, where by the equation they give 1. The values are of the relaxed structure.", "rev-vdW-DF2": -2.53, "r²SCAN+rVV10": -2.63, "optB88-vdW": -3.18, "BEEF-vdW": -1.9}, {"member": "R–PO(OH)₂ → RPO₃H* + H*", "note": "Protons moved as it relaxed. In each cell the molecules have given none to the face, where by the equation they give 1. The values are of the relaxed structure.", "rev-vdW-DF2": -3.29, "r²SCAN+rVV10": -3.38, "optB88-vdW": -3.98, "BEEF-vdW": -2.7}, {"member": "R–SH → RS* + H*", "note": "Protons moved as it relaxed. In each cell the molecules have given none to the face, where by the equation they give 1. The values are of the relaxed structure.", "rev-vdW-DF2": -2.31, "r²SCAN+rVV10": -2.39, "optB88-vdW": -2.99, "BEEF-vdW": -1.67}, {"member": "R–SO₃H → RSO₃* + H*", "note": "Protons moved as it relaxed. In each cell the molecules have given none to the face, where by the equation they give 1. The values are of the relaxed structure.", "rev-vdW-DF2": -2.57, "r²SCAN+rVV10": -2.72, "optB88-vdW": -3.29, "BEEF-vdW": -1.89}], "agreement": {"margin": 0.1, "all methods": {"on_each_member's_sign": {"agree": 6, "disagree": 0}, "on_each_pair's_order": {"agree": 12, "disagree": 0, "too_close_to_tell": 3}}, "r²SCAN+rVV10 against rev-vdW-DF2": {"on_each_member's_sign": {"agree": 6, "disagree": 0}, "on_each_pair's_order": {"agree": 12, "disagree": 0, "too_close_to_tell": 3}, "mean_difference": -0.108, "mean_absolute_difference_as_percent_of_the_mean_size": 4.0, "mean_absolute_difference_in_changes_between_members_as_percent_of_their_mean_size": 7.6}, "optB88-vdW against rev-vdW-DF2": {"on_each_member's_sign": {"agree": 6, "disagree": 0}, "on_each_pair's_order": {"agree": 12, "disagree": 0, "too_close_to_tell": 3}, "mean_difference": -0.685, "mean_absolute_difference_as_percent_of_the_mean_size": 25.4, "mean_absolute_difference_in_changes_between_members_as_percent_of_their_mean_size": 8.7}, "BEEF-vdW against rev-vdW-DF2": {"on_each_member's_sign": {"agree": 6, "disagree": 0}, "on_each_pair's_order": {"agree": 12, "disagree": 0, "too_close_to_tell": 3}, "mean_difference": 0.638, "mean_absolute_difference_as_percent_of_the_mean_size": 23.7, "mean_absolute_difference_in_changes_between_members_as_percent_of_their_mean_size": 10.4}}}, {"quantity": "the change of work function, in eV", "methods_and_checks": ["Plane-wave PAW DFT in VASP 6.6.1, at 0 K with no vibrations. rev-vdW-DF2 relaxed the structures, and r²SCAN+rVV10, optB88-vdW and BEEF-vdW are single points on those. These calculations missed our marks against measured monolayers, as their changes of work function are off by 69 to 87%, mostly too negative, and their energies are unchecked. A second, harder search of 55 random layers found a packing over 0.1 eV lower for 3 of them, by up to 0.3 eV (16%). It moved their changes of work function, which depend strongly on the packing, by about 0.14 eV (12%) on average, and by up to 1.6 eV."], "members": [{"member": "R–COOH → RCOO* + H*", "note": "Protons moved as it relaxed. In each cell the molecules have given none to the face, where by the equation they give 1. The values are of the relaxed structure.", "rev-vdW-DF2": -1.29, "r²SCAN+rVV10": -1.31, "optB88-vdW": -1.29, "BEEF-vdW": -1.28}, {"member": "R–NH₂ → RNH₂*", "rev-vdW-DF2": -1.29, "r²SCAN+rVV10": -1.29, "optB88-vdW": -1.28, "BEEF-vdW": -1.27}, {"member": "R–OH → RO* + H*", "note": "Protons moved as it relaxed. In each cell the molecules have given none to the face, where by the equation they give 1. The values are of the relaxed structure.", "rev-vdW-DF2": -1.19, "r²SCAN+rVV10": -1.19, "optB88-vdW": -1.19, "BEEF-vdW": -1.17}, {"member": "R–PO(OH)₂ → RPO₃H* + H*", "note": "Protons moved as it relaxed. In each cell the molecules have given none to the face, where by the equation they give 1. The values are of the relaxed structure.", "rev-vdW-DF2": -1.12, "r²SCAN+rVV10": -1.13, "optB88-vdW": -1.12, "BEEF-vdW": -1.12}, {"member": "R–SH → RS* + H*", "note": "Protons moved as it relaxed. In each cell the molecules have given none to the face, where by the equation they give 1. The values are of the relaxed structure.", "rev-vdW-DF2": -1.2, "r²SCAN+rVV10": -1.21, "optB88-vdW": -1.2, "BEEF-vdW": -1.18}, {"member": "R–SO₃H → RSO₃* + H*", "note": "Protons moved as it relaxed. In each cell the molecules have given none to the face, where by the equation they give 1. The values are of the relaxed structure.", "rev-vdW-DF2": -0.47, "r²SCAN+rVV10": -0.47, "optB88-vdW": -0.47, "BEEF-vdW": -0.46}], "agreement": {"margin": 0.3, "all methods": {"on_each_member's_sign": {"agree": 6, "disagree": 0}, "on_each_pair's_order": {"agree": 5, "disagree": 0, "too_close_to_tell": 10}}, "r²SCAN+rVV10 against rev-vdW-DF2": {"on_each_member's_sign": {"agree": 6, "disagree": 0}, "on_each_pair's_order": {"agree": 5, "disagree": 0, "too_close_to_tell": 10}, "mean_difference": -0.00667, "mean_absolute_difference_as_percent_of_the_mean_size": 0.6, "mean_absolute_difference_in_changes_between_members_as_percent_of_their_mean_size": 3.0}, "optB88-vdW against rev-vdW-DF2": {"on_each_member's_sign": {"agree": 6, "disagree": 0}, "on_each_pair's_order": {"agree": 5, "disagree": 0, "too_close_to_tell": 10}, "mean_difference": 0.00167, "mean_absolute_difference_as_percent_of_the_mean_size": 0.2, "mean_absolute_difference_in_changes_between_members_as_percent_of_their_mean_size": 1.1}, "BEEF-vdW against rev-vdW-DF2": {"on_each_member's_sign": {"agree": 6, "disagree": 0}, "on_each_pair's_order": {"agree": 5, "disagree": 0, "too_close_to_tell": 10}, "mean_difference": 0.0133, "mean_absolute_difference_as_percent_of_the_mean_size": 1.2, "mean_absolute_difference_in_changes_between_members_as_percent_of_their_mean_size": 3.0}}}]}